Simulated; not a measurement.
{"series": "Substitutional Au at the 1/2⟨111⟩ screw dislocation in bcc elements", "what_changes": "the host", "about": "These values are gathered from the members' own records, and the series may have further members that aren't given here. A pair of members is compared in the methods that have both. The methods disagree on it if two put it in opposite orders, each by more than any stated margin, and it's otherwise too close to tell if one is within that margin. Signs are counted likewise. A percentage is null where the mean size is within the margin. Agreement between methods doesn't show that they're right.", "quantities": [{"quantity": "the binding energy at the best place found, in eV (positive for attraction)", "methods_and_checks": ["Plane-wave PAW DFT, on periodic arrays of dislocations 1 to 4 nm apart. PBEsol relaxed the structures, or RPBE those of Fe, Co and Ni, and the other methods are single points. This kind of calculation narrowly missed its check against measurements. r²SCAN gave 9 of 13 bindings within a factor of 1.5 (median error 18%), while H in Al, N in Fe, O in Ta and Ag in Al were 36 to 70% too weak. Differences between like cases had 13 of 16 signs right, but a median error of 53%, where 50% was allowed. That covers only the hosts Al, Fe, Ni, Cu, Ag, Ta and W."], "members": [{"member": "Nb", "note": "Its record lists doubts.", "PBEsol": -0.12, "r²SCAN": -0.1, "RPBE": -0.09}, {"member": "Mo", "PBEsol": 1.05, "r²SCAN": 1.07, "RPBE": 1.02}, {"member": "Ta", "note": "Its record lists doubts.", "PBEsol": -0.1, "r²SCAN": -0.09, "RPBE": -0.05}, {"member": "W", "PBEsol": 1.32, "r²SCAN": 1.32, "RPBE": 1.23}], "agreement": {"margin": 0.03, "all methods": {"on_each_member's_sign": {"agree": 4, "disagree": 0}, "on_each_pair's_order": {"agree": 5, "disagree": 0, "too_close_to_tell": 1}}, "r²SCAN against PBEsol": {"on_each_member's_sign": {"agree": 4, "disagree": 0}, "on_each_pair's_order": {"agree": 5, "disagree": 0, "too_close_to_tell": 1}, "mean_difference": 0.0125, "mean_absolute_difference_as_percent_of_the_mean_size": 1.9, "mean_absolute_difference_in_changes_between_members_as_percent_of_their_mean_size": 1.3}, "RPBE against PBEsol": {"on_each_member's_sign": {"agree": 4, "disagree": 0}, "on_each_pair's_order": {"agree": 5, "disagree": 0, "too_close_to_tell": 1}, "mean_difference": -0.01, "mean_absolute_difference_as_percent_of_the_mean_size": 7.7, "mean_absolute_difference_in_changes_between_members_as_percent_of_their_mean_size": 8.8}}}]}